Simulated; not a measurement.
{"formula": "RaRhF5", "space_group": "Immm", "property": "Bader charges", "method": {"name": "r²SCAN, with Bader's analysis of the density", "program": "our DFT code", "known_error": "In our tests on over 100 crystals, our DFT code's and VASP's mean charges of an element differed by 0.01 e in the median, and by about 0.3 e at most, in perchlorates, where our DFT code's match a calculation with all the electrons."}, "notes": ["A Bader charge is not an oxidation state: in a salt it's usually smaller, and in an alloy it also counts how the atoms share the space.", "Our own script averages the atoms' charges, and gives any maximum of the density on a bond between two like atoms of a non-metal or metalloid to those atoms.", "The values leave out spin–orbit coupling.", "The remaining notes are on the crystal's structure and ground state.", "Nearly all the compounds of Ra from which the hull is built are copies of like elements' compounds, so a missing competing phase is likelier than usual."], "caution": "The crystal's structure or ground state is in some doubt; see the notes after the results.", "values": {"mean_charges_e": {"Ra": 1.79, "Rh": 1.65, "F": -0.69}, "mean_basin_volumes_Å3": {"Ra": 26.4, "Rh": 12.2, "F": 13.3}}, "structure": {"cell": {"a": 4.137, "b": 6.049, "c": 8.399}, "sites": [["Ra", "2a", 0, 0, 0], ["Rh", "2c", 0.5, 0.5, 0], ["F", "2d", 0.5, 0, 0.5], ["F", "8l", 0, 0.2471, 0.3485]], "relaxed_in": "r²SCAN", "starting_structure": "a guess, made by putting other elements into another crystal's structure, with its cell estimated from like compounds, by learned potentials and a fit to DFT's volumes"}, "ground_state": {"method": "r²SCAN", "program": "our DFT code", "energy_above_hull_meV_per_atom": 18, "magnetic_order": "none"}, "notes_on_the_results": {"notes": ["The remaining notes are on the crystal's structure and ground state.", "The crystal's relaxation began in space group C2/c with 14 atoms in the primitive cell, and ended within 0.03 Å of the higher symmetry of space group Immm.", "In r²SCAN, a gap as narrow as this crystal's is often half the real one, or less."]}, "run_times": {"this_property": ["Our DFT code, r²SCAN single point with Bader charges (7 atoms, 360 k-points): 20 s on 4 vCPUs (Intel Xeon)."]}}